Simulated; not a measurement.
{"formula": "Pt(NO3)2", "space_group": "P2_1/c", "property": "orbital make-up of the electronic states", "method": {"name": "r²SCAN+rVV10, with Löwdin's projections of the states", "program": "our DFT code", "known_error": "In our tests on 61 crystals, our DFT code and VASP agreed within 0.05 eV on a centre and 1 point on a share nine times in ten, but another choice of orbitals often changes a share by 10 to 60% of itself, and typically moves a centre by 0.1 eV, or by 0.3 for an early metal's d and 0.7 for a metal's p."}, "notes": ["Our DFT code projects the states on free atoms' orbitals, made orthogonal by Löwdin's method, and our own script averages over energy, so counts and shares are approximate.", "A shell's centre is the mean energy of the middle 80% of its filled states, over all its element's atoms, and its marks are the means around their 10% and 90% points. Its count includes its share of the bonds, so a formally empty shell has one too.", "Energies are from the valence-band top, and states are counted down to −12 eV. A shell may have gaps between its marks, so its centre is a mean and needn't be a level. Weight in a distant band can pull a mark far out, and the centre too.", "The shares of the highest filled and the lowest empty state are means over any states that are degenerate with them. Those within 0.3 eV can differ, since a flatter band nearby can outweigh that state.", "The rest of the states lies in shells that aren't named, such as most elements' outer s, or in no orbital, as between the atoms. Most metals' empty p shells aren't projected on, so their neighbours' counts and shares take in part of that weight.", "These states are calculated without spin–orbit coupling, which would split Pt 5d.", "The remaining notes are on the crystal's structure and ground state.", "In our tests on compounds of Rh, Ir, Pd, Pt or Au with oxygen or a halogen, the gap in r²SCAN+rVV10 was typically 30 to 50% narrower than HSE06's, which may itself be too wide.", "With spin–orbit coupling a gap in r²SCAN+rVV10 is usually too narrow, so it needn't be nearer the real one than the gap without."], "caution": "Some of these results are doubtful; see the notes after them.", "values": {"filled_shells": {"Pt 5d": {"electrons_per_atom": 8.2, "centre_eV": -1.55, "lower_mark_eV": -5.6, "upper_mark_eV": -0.3}, "N 2p": {"electrons_per_atom": 1.8, "centre_eV": -9.18, "lower_mark_eV": -10.1, "upper_mark_eV": -7.1}, "O 2p": {"electrons_per_atom": 4.2, "centre_eV": -4.78, "lower_mark_eV": -9.6, "upper_mark_eV": -1.9}}, "shares_within_0.3_eV_of_the_valence_band_top_percent": {"Pt 5d": 68, "O 2p": 20, "the rest": 12}, "shares_within_0.3_eV_of_the_conduction_band_bottom_percent": {"O 2p": 55, "N 2p": 38, "Pt 5d": 3, "the rest": 4}, "shares_of_the_highest_filled_state_percent": {"Pt 5d": 63, "O 2p": 23, "the rest": 13}, "shares_of_the_lowest_empty_state_percent": {"O 2p": 55, "N 2p": 40, "the rest": 5}}, "structure": {"cell": {"a": 4.717, "b": 5.834, "c": 8.16, "beta": 107.43}, "sites": [["Pt", "2a", 0, 0, 0], ["N", "4e", 0.2938, 0.183, 0.3277], ["O", "4e", 0.038, 0.1906, 0.2107], ["O", "4e", 0.3242, 0.1911, 0.9606], ["O", "4e", 0.4989, 0.0682, 0.3169]], "relaxed_in": "r²SCAN+rVV10", "starting_structure": "a guess, made by putting other elements into another crystal's structure, and relaxing or resizing it with learned potentials"}, "ground_state": {"method": "r²SCAN+rVV10", "program": "our DFT code", "energy_above_hull_meV_per_atom": 80, "magnetic_order": "none"}, "notes_on_the_results": {"notes": ["What a shell has below the lowest energy that is counted, as in the 2s bands of N, O and F, is left out, so its count can be short. That limit may run through a band here, so the marks and centres of N 2p may depend on it.", "The remaining notes are on the crystal's structure and ground state.", "Learned potentials relaxed some other structures of this formula and put them higher, and DFT didn't calculate them, so one may still be lower."]}, "run_times": {"this_property": ["Our DFT code, r²SCAN+rVV10 single point with density of states (18 atoms, 120 k-points, 840-point k-mesh for the density of states): 31 s on 16 vCPUs (AMD EPYC)."]}}